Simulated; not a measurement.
{"formula": "Cs3TiF8", "space_group": "Cmcm", "property": "orbital make-up of the electronic states", "method": {"name": "r²SCAN, with Löwdin's projections of the states", "program": "our DFT code", "known_error": "In our tests on 61 crystals, our DFT code and VASP agreed within 0.05 eV on a centre and 1 point on a share nine times in ten, but another choice of orbitals often changes a share by 10 to 60% of itself, and typically moves a centre by 0.1 eV, or by 0.3 for an early metal's d and 0.7 for a metal's p."}, "notes": ["Our DFT code projects the states on free atoms' orbitals, made orthogonal by Löwdin's method, and our own script averages over energy, so counts and shares are approximate.", "A shell's centre is the mean energy of the middle 80% of its filled states, over all its element's atoms, and its marks are the means around their 10% and 90% points. Its count includes its share of the bonds, so a formally empty shell has one too.", "What a shell has below the lowest energy that is counted, as in the 2s bands of N, O and F, is left out, so its count can be short.", "Energies are from the valence-band top, and states are counted down to −12 eV, or −17 for Cs 5p. A shell may have gaps between its marks, so its centre is a mean and needn't be a level. Weight in a distant band can pull a mark far out, and the centre too.", "The shares of the highest filled and the lowest empty state are means over any states that are degenerate with them. Those within 0.3 eV can differ, since a flatter band nearby can outweigh that state.", "The rest of the states lies in shells that aren't named, such as most elements' outer s, or in no orbital, as between the atoms. Most metals' empty p shells aren't projected on, so their neighbours' counts and shares take in part of that weight.", "The empty d shell of Cs isn't projected on, so the other atoms' shares take in part of that weight.", "These states are calculated without spin–orbit coupling, which would split Cs 5p.", "The remaining notes are on the crystal's structure and ground state.", "Where the moments lie on non-metals, the gap in r²SCAN can be far narrower than a hybrid functional's.", "r²SCAN can choose the wrong magnetic order, or give one to a crystal that really has none."], "caution": "The crystal's structure or ground state is in some doubt; see the notes after the results.", "structure": {"cell": {"a": 8.564, "b": 16.962, "c": 7.093}, "sites": [["Cs", "4c", 0, 0.1946, 0.25], ["Cs", "8g", 0.2462, 0.9251, 0.25], ["Ti", "4c", 0, 0.6681, 0.25], ["F", "8f", 0, 0.0545, 0.0394], ["F", "8f", 0, 0.3378, 0.0153], ["F", "8g", 0.1513, 0.748, 0.25], ["F", "8g", 0.1587, 0.5919, 0.25]], "relaxed_in": "r²SCAN", "starting_structure": "a guess, made by putting other elements into another crystal's structure, and relaxing or resizing it with learned potentials"}, "values": {"filled_shells": {"Cs 5p": {"electrons_per_atom": 5.9, "centre_eV": -4.62, "lower_mark_eV": -5.0, "upper_mark_eV": -3.3}, "Ti 3d": {"electrons_per_atom": 1.7, "centre_eV": -2.74, "lower_mark_eV": -3.3, "upper_mark_eV": -2.4}, "F 2p": {"electrons_per_atom": 5.6, "centre_eV": -1.51, "lower_mark_eV": -3.1, "upper_mark_eV": -0.5}}, "shares_within_0.3_eV_of_the_valence_band_top_percent": {"F 2p": 96, "the rest": 4}, "shares_within_0.3_eV_of_the_conduction_band_bottom_percent": {"F 2p": 95, "the rest": 5}, "shares_of_the_highest_filled_state_percent": {"F 2p": 98, "the rest": 2}, "shares_of_the_lowest_empty_state_percent": {"F 2p": 96, "the rest": 4}, "other_spins_edge_below_the_valence_band_top_eV": 0.27, "other_spins_edge_above_the_conduction_band_bottom_eV": 2.55, "top_and_bottom_have_opposite_spins": false}, "ground_state": {"method": "r²SCAN", "program": "our DFT code", "energy_above_hull_meV_per_atom": 31, "magnetic_order": "ferromagnetic", "kind_of_order_is_decided_in_this_method": false}, "notes_on_the_results": {"notes": ["The highest energy at which Cs 5p holds most of the states is −4.29 eV, and the next band begins 0.75 eV above that.", "The remaining notes are on the crystal's structure and ground state.", "The magnetic order is undecided, since the lowest states are too close to rank with confidence.", "The gap depends on the order: in r²SCAN and on the same k-points, another state, with opposed spins and no net moment, has a gap that is 0.16 eV wider."]}, "run_times": {"this_property": ["Our DFT code, r²SCAN single point with density of states (24 atoms, 4×4×4 k-mesh, 8×8×8 k-mesh for the density of states, spin-polarised): 3.0 min on 16 vCPUs (Intel Xeon)."]}}